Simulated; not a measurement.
{"formula": "Ti3Sb2", "space_group": "Pnma", "property": "plasma frequency and Fermi velocity", "method": {"name": "r²SCAN", "program": "The DFT code and BoltzTraP2 26.3.1", "known_error": "In our tests on 28 metals, its plasma frequencies missed the measured ones by 13% in the median and were mostly too high, most of all in the magnets Fe and FeSn, at 1.7 and 2.6 times the measured."}, "notes": ["BoltzTraP2 interpolated the bands from 635 irreducible k-points. The sums over the Fermi surface are at 300 K, without spin–orbit coupling. The plasma frequency is Drude's, unscreened. All electrons are taken to have one mean free path λ, which isn't calculated. Correlations that make electrons heavier are left out.", "These are the figures of the magnetic order that is given, and can change much with that order.", "The remaining notes are on the crystal's structure and ground state.", "r²SCAN can give a metal moments that are too large, or that the real one lacks, and can choose the wrong order."], "values": {"plasma_frequency_eV": 1.2, "rms_fermi_velocity_1e5_m_per_s": 1.45, "resistivity_times_mean_free_path_1e-16_ohm_m2": 52.7, "lowest_plasma_frequency_eV": 1.15, "highest_plasma_frequency_eV": 1.22, "resistivity_times_mean_free_path_along_best_axis_1e-16_ohm_m2": 51.9, "resistivity_times_mean_free_path_along_worst_axis_1e-16_ohm_m2": 53.5}, "structure": {"cell": {"a": 10.712, "b": 3.841, "c": 9.757}, "sites": [["Ti", "4c", 0.0414, 0.25, 0.1189], ["Ti", "4c", 0.2116, 0.25, 0.7856], ["Ti", "4c", 0.3632, 0.25, 0.0876], ["Sb", "4c", 0.3045, 0.25, 0.4948], ["Sb", "4c", 0.4669, 0.25, 0.8258]], "relaxed_in": "r²SCAN", "starting_structure": "a guess, made by putting other elements into a known structure and scaling its cell"}, "ground_state": {"method": "r²SCAN", "program": "dft", "energy_above_hull_meV_per_atom": 28, "magnetic_order": "antiferromagnetic"}, "notes_on_the_results": {"notes": ["The plasma frequency is 1.22 eV along b, 1.22 along a and 1.15 along c, with a root mean square of 1.20. On their own k-mesh, these sums have 0.52 states per eV and atom at the Fermi level.", "The resistivity times λ is 51.9 × 10⁻¹⁶ Ω m² along b, 52.8 along c and 53.5 along a, with a harmonic mean of 52.7."]}, "run_times": {"this_property": ["r²SCAN single point with band energies, 8 runs (20 atoms, 240 k-points, spin-polarised): from 2.7 min (bands at 48 k-points) to 6.8 min (bands at 320 k-points) on 16 vCPUs (Intel Xeon), summing to 36 min.", "BoltzTraP2, band interpolation and Boltzmann transport, 4 runs (20 atoms): from 4 s (20 bands, 48 irreducible k-points) to 7 s (20 bands, 635 irreducible k-points) on 4 vCPUs (AMD EPYC), summing to 20 s.", "Together these used 9.5 vCPU-hours."]}}